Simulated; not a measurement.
{"reaction": "Ti(CH3)Cl3 + HI → Ti(CH3)Cl2I + HCl", "what": "Protolysis in the gas: the I of HI takes the place of Cl on Ti, and that leaves with its H.", "about": "One reaction of two uncharged molecules in the gas. The first is a precursor for atomic layer or chemical vapour deposition, a fragment of one or the product of its earlier exchanges, and the other a co-reactant, etchant, by-product or radical that it may meet. Such reactions run where doses overlap, and are only analogues of those on a surface. The reaction was listed by rule, so the same pair may react faster in another way, and its molecules may never have been made. Each is taken as a monomer, though some, such as BH3 and many of Al's, dimerise. Formulas show which atoms are joined, and no multiple bonds.", "method": {"program": "PySCF 2.15.1, in Gaussian basis sets with density fitting. Elements beyond Kr have scalar-relativistic core potentials, and lighter ones no relativity.", "search": "The learned potential OrbMol-v2 searched each molecule's shapes, conformers and spins. It sought the path from random guesses with the bonds half made, and by drawing the free molecules together, and followed each saddle down on both sides. Isomers of one complex are taken to interconvert freely.", "structures": "The lowest few forms of each molecule and the lowest path's saddles were relaxed in ωB97X-D3(BJ), in def2-TZVP with def2-SVP on C and H. So were that path's intermediates, and the reactants' complex and the deepest one where the potential binds them by over 34 kJ/mol, in one whole spin. That functional also gave the harmonic vibrations (by finite differences), the dipoles, the Mayer bond orders and the Hirshfeld charges, whose free atoms are spherical, spin-restricted Hartree–Fock ones.", "energies": "Single points on those structures in def2-TZVPD, with no counterpoise correction. ωB97M-V is the main method, and each molecule has the spin that is lowest in it. Open shells are unrestricted, and so is a singlet saddle, pair's complex or molecule with a partly filled d shell, where ωB97X-D3(BJ) finds that lower. Those states were tested for stability only in that functional, from which the others start. The d⁰ molecules of Cr, Ru and Os were tested too, unless a doubt says otherwise, but are taken as open shells only where all four functionals prefer that by 8 kJ/mol or more, since exact exchange favours it. Other singlet molecules are restricted and untested. r²SCAN has no exact exchange, and usually puts barriers too low. Spin–orbit coupling is left out, but for the levels of free O, OH and halogen atoms, which are from separate first-order PBE0 runs in our DFT code.", "CCSD(T)": "On restricted Hartree–Fock orbitals with a frozen core, in def2-TZVPP, plus MP2's change on going to def2-QZVPP. It isn't extrapolated to a complete basis. Transition metals' outer s and p shells, and the d shells of Ga to Br and In to I, are correlated in these valence bases with no counterpoise correction, which overbinds their saddles and complexes (by up to 26 kJ/mol, or 39%, in a few tests in MP2).", "thermal_terms": "Ideal gases at 1 bar, of rigid rotors with unscaled harmonic vibrations, each in one conformer. The entropy of modes under about 100 cm⁻¹ is damped by Grimme's formula. All the methods share these terms.", "rates": "Transition-state theory from the free reactants over each saddle, with Eckart's tunnelling. That is in series with their meeting, as hard spheres 5 Å across, and with the products' parting, by detailed balance with such a meeting (or for a single product, with its falling apart at kT/h). They're forward rates, in the limit of high pressure, with any complex in a steady state. An error of 10 kJ/mol changes one eightfold at 300 °C. The shared entropies' error can be tenfold too, and isn't in the spread."}, "known_errors": ["Against measurements on small molecules, ωB97M-V missed three of our five marks. Its reaction enthalpies are off by 7 kJ/mol on average (8%) in 27 cases with no transition metal, which passed, and by 20 (24%) in 14 with one, which missed. Its 16 rates of abstraction are off threefold on average, which passed. Its 12 other rates are off twentyfold, and their changes between like cases by 106%, which missed. The worst are its only two of transition metals: Ti(NMe2)4 with NH3 is ten million times too slow, for no known reason, and Fe(CO)4 with H2, which changes spin, 20,000 times too fast. Its 20 activation energies are off by 7 kJ/mol (42%), which missed. In that order CCSD(T), which lacks that Ti case, is off by 6%, 16%, elevenfold, eightfold and 21%. Four more cases have no calculated rate. Nearly all the rates are of silanes and germanes, and none is of Mo, W, Ru, Rh or Ir, nor of an exchange between centres, a silylation, an addition to an oxo or a transfer of O.", "In 47 random cases with a rate, most of them small, a separate search from other random starts gave one over ten times higher in 1 (2%), by 300,000 times, and over ten times lower in 2.", "DFT refines only the potential's lowest saddle for a stage, unless that fails. "], "molecules": {"Ti(CH3)Cl3": {"spin": "singlet", "reacting_bonds": ["Ti–Cl 2.17 Å, order 1.15"], "dipole_D": 1.74, "symmetry_number": 3}, "HI": {"spin": "singlet", "reacting_bonds": ["H–I 1.61 Å, order 0.99"], "dipole_D": 0.51, "symmetry_number": 1}, "Ti(CH3)Cl2I": {"spin": "singlet", "reacting_bonds": ["Ti–I 2.52 Å, order 1.22"], "dipole_D": 1.67, "symmetry_number": 1}, "HCl": {"spin": "singlet", "reacting_bonds": ["H–Cl 1.28 Å, order 0.99"], "dipole_D": 1.26, "symmetry_number": 1}}, "reaction_enthalpy_at_298_K_kJ_mol": {"ωB97M-V": 17.4, "PW6B95-D3(BJ)": 11.6, "PBE0-D3(BJ)": 11.0, "r²SCAN-D4": 14.0, "CCSD(T)": 7.8, "range": "9.6 kJ/mol, 78% of their mean size", "signs": "agree"}, "of_which_zero_point_kJ_mol": 1.9, "reaction_entropy_at_298_K_J_mol_K": 6.4, "ωB97M-V_reaction_free_energy_at_1_bar_kJ_mol": {"100 °C": 15.2, "200 °C": 14.8, "300 °C": 14.5, "400 °C": 14.2}, "paths": [{"whole_spin": "singlet", "tries": 192, "path": "The lowest found. A lower one may exist.", "stages": [{"saddle_between": "the reactants' complex and the products' complex, by descents in DFT", "imaginary_mode_cm-1": "542i", "enthalpy_over_the_free_reactants_at_298_K_kJ_mol": {"ωB97M-V": 62.9, "PW6B95-D3(BJ)": 50.4, "PBE0-D3(BJ)": 42.8, "r²SCAN-D4": 43.3, "CCSD(T)": 53.7, "range": "20.1 kJ/mol, 40% of their mean size", "signs": "agree"}, "of_which_zero_point_kJ_mol": -1.0, "entropy_at_298_K_J_mol_K": -136.6, "parting": ["Ti–Cl 2.42 Å, order 0.72", "H–I 1.76 Å, order 0.63"], "forming": ["Ti–I 2.84 Å, order 0.61", "H–Cl 1.70 Å, order 0.29"], "charge_on_the_first_reactants_atoms_e": -0.11, "structure_Å": "Ti 0.00 0.00 0.00; C -0.74 0.34 -1.85; H -1.39 1.23 -1.72; H -1.34 -0.52 -2.18; H 0.08 0.56 -2.55; Cl 1.60 1.78 -0.39; Cl -1.81 -1.02 0.72; Cl 1.41 -1.63 -0.22; I -0.39 1.72 2.22; H 0.85 2.21 1.07"}]}], "rates": {"°C": [100, 200, 300, 400], "log10_rate_constant_cm3_per_molecule_and_s": {"ωB97M-V": [-22.3, -20.3, -19.0, -18.0], "PW6B95-D3(BJ)": [-20.5, -18.9, -17.8, -17.0], "PBE0-D3(BJ)": [-19.5, -18.1, -17.1, -16.4], "r²SCAN-D4": [-19.5, -18.1, -17.2, -16.5], "CCSD(T)": [-21.0, -19.3, -18.1, -17.3], "range": [2.8, 2.2, 1.9, 1.6]}, "ωB97M-V_log10_chance_per_collision": [-12.7, -10.8, -9.5, -8.5], "ωB97M-V_limited_at_300_°C_by": "a saddle", "ωB97M-V_tunnelling_factor_at_the_highest_saddle": [1.2, 1.1, 1.1, 1.1]}, "run_times": ["search over shapes, conformers and spins, with the learned potential OrbMol-v2, 4 runs (2 to 8 atoms): 7 to 46 s each on 4 vCPUs (AMD EPYC, Intel Xeon).", "ωB97X-D3(BJ) relaxations and vibrations, and single points in four functionals, in PySCF, 2 runs (8 atoms): 237 to 263 s each on 8 vCPUs (AMD EPYC).", "ωB97X-D3(BJ) relaxations and vibrations, and single points in four functionals, in PySCF, 2 runs (2 atoms): 8 to 11 s each on 4 vCPUs (AMD EPYC).", "search for a reaction's path, with the learned potential OrbMol-v2, 2 runs (10 atoms): 108 to 364 s each on 16 vCPUs (AMD EPYC, Intel Xeon).", "ωB97X-D3(BJ) saddle search and vibrations, and single points in four functionals, in PySCF (10 atoms): 1,892 s on 8 vCPUs (AMD EPYC).", "CCSD(T) in a triple-zeta basis, and MP2 in that and a quadruple-zeta one, in PySCF, 2 runs (8 to 10 atoms): 860 to 1,812 s each on 16 vCPUs (AMD EPYC).", "CCSD(T) in a triple-zeta basis, and MP2 in that and a quadruple-zeta one, in PySCF (8 atoms): 796 s on 8 vCPUs (AMD EPYC).", "CCSD(T) in a triple-zeta basis, and MP2 in that and a quadruple-zeta one, in PySCF, 2 runs (2 atoms): 4 to 5 s each on 4 vCPUs (AMD EPYC)."]}